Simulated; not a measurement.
{"property": "how strain changes a point defect's energies", "host": "monoclinic HfO2", "formula": "HfO2", "defect": "Si on a site of Hf paired with Y on a site of Hf", "symbol": "Si_Hf–Y_Hf", "method": "Plane-wave PAW DFT, in a supercell of 144 sites with one k-point away from Γ, Gaussian smearing of 0.01 eV and no symmetry, at 0 K and without vibrations, dispersion or spin–orbit coupling. Each charge starts from its own lowest site, structure and spin, which a search of many sites, rebonded shapes and random moves had found in r²SCAN and HSE06, without strain and with an older build. HSE06 relaxed the atoms to 0.005 eV/Å without strain, and to 0.01 at each strain of the series. DD-r²SCAN and r²SCAN each moved the atoms again, without strain. Each method has its own lattice and elastic constants, and its cutoff's middle is 510 eV in HSE06, 570 eV in DD-r²SCAN and 570 eV in r²SCAN. DD-r²SCAN is a dielectric-dependent global hybrid on r²SCAN, whose 22.0% of exact exchange is the inverse of r²SCAN's optical permittivity. Each relaxed cell was searched for lower electronic states. A strained one starts from the unstrained structure and magnetic order, so another form may come lower under strain. Dipoles come from the stress less the perfect supercell's, averaged over the defect's own symmetry. Charged formation energies have Kumagai and Oba's correction, with r²SCAN's static permittivity and its slope in the strain. Their dipoles take the band edge's own slope, in place of the program's estimated offset.", "known_error": "Against measurements, and as a share of their mean size, HSE06 missed the volumes of 12 dopants in Si, Ge, GaAs and diamond by 20% on average, the pressure shifts of 16 levels in Si, Ge, GaAs and InP by 19%, and the traceless dipoles of 6 defects in Si and diamond by 26%, with every clear sign right. Most of those levels' shifts are largely the band's own. No other host was checked, and so no oxide or nitride.", "definitions": "Strain and stress are positive in tension. The conventional cell's a lies along x and its b in the plane of x and y, and tensors are listed as xx, yy, zz, yz, xz and xy. The elastic dipole is minus the formation energy's slope in the strain, with the atoms' chemical potentials fixed. The relaxation volume is that energy's slope in the pressure, where 1 Å³ is 6.24 meV/GPa. It's the crystal's change of volume at a fixed number of sites. An atom's listed neighbours are only its nearest, and may leave out bonds that are over about a tenth longer. A charged defect's values depend on where its electrons go, and have the Fermi level tied to the valence band's top unless they name the conduction band. Where a strain splits either edge, dipoles and slopes take its mean, while the series takes the highest valence state and the lowest conduction one. Under biaxial strain the crystal is a film on the named plane with a free face, and under uniaxial stress a bar along the named direction with free sides, both by linear elasticity. The values hold only for the printed form and its copies under the host's symmetry. Any form on an unlike site or along an unlike bond wasn't strained, though it can lie close in energy and have slopes of the other sign.", "notes": ["By the search it can also take the charge -3, -2, 0, +1 and +2, at which it wasn't strained."], "host_crystal": {"space_group": "P2_1/c", "a_b_c_Å": {"HSE06": [5.127, 5.174, 5.302], "DD-r²SCAN": [5.102, 5.164, 5.274], "r²SCAN": [5.113, 5.182, 5.295]}, "β_in_HSE06_degrees": 99.6, "volume_per_atom_Å3": {"HSE06": 11.56, "DD-r²SCAN": 11.42, "r²SCAN": 11.53}, "bulk_modulus_GPa": {"HSE06": 209, "DD-r²SCAN": 202, "r²SCAN": 195}, "elastic_constants_in_HSE06_GPa": {"C11": 358, "C12": 180, "C13": 107, "C15": 45, "C22": 421, "C23": 174, "C25": -9, "C33": 305, "C35": 2, "C44": 97, "C46": -11, "C55": 101, "C66": 141}, "band_gap_eV": {"HSE06": 5.72, "DD-r²SCAN": 6.59, "r²SCAN": 4.59}, "gap_under_pressure_meV_per_GPa": {"HSE06": 0.4, "DD-r²SCAN": 7.8, "r²SCAN": 5.4}, "dipole_to_add_per_unit_charge_for_the_conduction_band_in_HSE06_eV": [0.9, 1.7, -2.1, 0.0, -2.7, 0.0]}, "states": [{"charge": -1, "net_spin_μB": 0, "structure_in_HSE06": {"point_group_within_0.1_Å": "1", "in_words": "One Si has 4 O at 1.63 to 1.70 Å, and lies 0.78 Å from a site of Hf, which in the perfect crystal has 7 neighbours at a mean 2.15 Å. One Y has 7 O at 2.13 to 2.37 Å, and lies on a site of Hf, which in the perfect crystal has 7 neighbours at a mean 2.15 Å. The host's other largest moves are O by 0.51 Å, O by 0.39 Å and O by 0.34 Å.", "nearest_atoms_Å": ["Y -1.18 1.51 0.43", "Si 1.18 -1.51 -0.43", "O 0.54 -2.55 0.66", "O 0.21 -0.20 -0.38", "O 0.67 -1.98 -1.94", "O 2.77 -2.01 -0.77", "O 0.58 2.65 0.79", "O -0.47 0.82 2.41", "O -1.98 3.06 -1.03", "O -2.36 0.44 -1.25", "O -2.89 0.36 1.47", "O -2.42 3.12 1.66"]}, "Bader_charges_and_volumes_in_HSE06": "Si +3.28 e and 3.2 Å³; Y +2.27 e and 11.7 Å³; the perfect host's Hf +2.77 e and 9.8 Å³; the perfect host's O -1.39 e and 12.5 Å³", "elastic_dipole_eV": {"HSE06": [12.0, 7.4, 16.4, -0.3, 3.9, 1.7], "DD-r²SCAN": [12.9, 7.3, 18.5, 0.0, 3.9, 1.4], "r²SCAN": [12.5, 7.3, 17.4, -0.1, 3.9, 1.3]}, "relaxation_volume_Å3": {"HSE06": 9.9, "DD-r²SCAN": 11.6, "r²SCAN": 11.3}, "relaxation_volume_with_the_Fermi_level_at_the_conduction_band_Å3": {"HSE06": 9.8, "DD-r²SCAN": 10.3, "r²SCAN": 10.4}, "slopes_of_the_formation_energy": {"meV_per_%_of_biaxial_strain": {"(0 0 1)": {"HSE06": -30, "DD-r²SCAN": -15, "r²SCAN": -19}}, "meV_per_%_of_strain_under_uniaxial_stress": {"[1 0 0]": {"HSE06": -52, "DD-r²SCAN": -68, "r²SCAN": -61}}}}], "agreement_of_the_methods": "Each of the defect's volumes and slopes has 3 methods. Of the 4 that aren't close to zero, they agree on every sign, and their range is a median 19% of the largest size.", "series_in_HSE06": {"hydrostatic_pressure": {"volume_change_%": [-1.5, 0.0, 1.5], "pressure_GPa": [3.05, 0.0, -3.16], "band_gap_eV": [5.732, 5.718, 5.723], "charge_-1": {"change_in_formation_energy_meV": [197, 0, -187], "mean_distance_from_Si_to_its_4_nearest_O_Å": [1.659, 1.656, 1.655], "mean_distance_from_Y_to_its_7_nearest_O_Å": [2.267, 2.281, 2.295]}}, "biaxial_strain_on_(0 0 1)": {"strain_%": [-2.0, -1.0, 0.0, 1.0, 2.0], "stress_GPa": [-8.91, -4.41, 0.0, 4.24, 8.28], "volume_change_per_unit_strain": 1.08, "band_gap_eV": [5.882, 5.782, 5.718, 5.67, 5.63], "rise_of_the_valence_top_beyond_its_mean_slope_meV": [-37, -8, 0, -7, -28], "charge_-1": {"change_in_formation_energy_meV": [-29, 7, 0, -50, -139], "mean_distance_from_Si_to_its_4_nearest_O_Å": [1.653, 1.655, 1.656, 1.657, 1.657], "mean_distance_from_Y_to_its_7_nearest_O_Å": [2.262, 2.271, 2.281, 2.292, 2.304]}}, "uniaxial_stress_along_[1 0 0]": {"strain_%": [-1.0, 0.0, 1.0], "stress_GPa": [-2.48, 0.0, 2.59], "volume_change_per_unit_strain": 0.49, "band_gap_eV": [5.737, 5.718, 5.7], "charge_-1": {"change_in_formation_energy_meV": [51, 0, -52], "mean_distance_from_Si_to_its_4_nearest_O_Å": [1.657, 1.656, 1.656], "mean_distance_from_Y_to_its_7_nearest_O_Å": [2.278, 2.281, 2.285]}}}, "run_times": ["HSE06 relaxation and search for lower states of the perfect supercell, in the DFT code (144 atoms): 42 s on one H200.", "HSE06 relaxation and search for lower states, in the DFT code (144 atoms): 42 s on one H100.", "HSE06 relaxations and searches for lower states under strain of the perfect supercell, in the DFT code, 2 runs (144 atoms): 76 to 92 s each on one H200.", "HSE06 relaxations and searches for lower states under strain of the perfect supercell, in the DFT code (144 atoms): 138 s on one H100.", "HSE06 relaxations and searches for lower states under strain, in the DFT code (144 atoms): 278 s on one H100.", "DD-r²SCAN relaxation and search for lower states of the perfect supercell, in the DFT code (144 atoms): 56 s on one H200.", "DD-r²SCAN relaxation and search for lower states, in the DFT code (144 atoms): 58 s on one H100.", "r²SCAN relaxation and search for lower states of the perfect supercell, in the DFT code (144 atoms): 178 s on 16 vCPUs (AMD EPYC).", "r²SCAN relaxation and search for lower states, in the DFT code (144 atoms): 259 s on 16 vCPUs (AMD EPYC 9755)."]}